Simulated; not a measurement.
{"material": "amorphous Si₃₆Ta₃₅La₂₉ oxynitride with 23% N", "family": "silicate, aluminate and oxynitride glasses", "design": {"Al": 0, "Mg": 0, "Sr": 0, "La": 29, "Y": 0, "Sc": 0, "Ta": 35, "Ti": 0, "nitrogen": 23}, "nominal_atomic_percent": {"Si": 12.76, "Ta": 12.41, "La": 10.28, "O": 49.7, "N": 14.85}, "method": "One small cell of this glass, which a learned potential quenched from the melt. r²SCAN in the DFT code relaxed the atoms without spin, in a cell whose volume the potential had set, and HSE06 was run on the result. A gap lies between a cell's highest filled and lowest empty levels at Γ, so tail and defect states count. The formation energy is from the elements' crystals and O₂ and N₂ molecules, with no correction. The quench is many orders of magnitude faster than any real melt's, and the glass has no hydrogen or pores, so a deposited film may be denser or lighter. This composition may crystallise, unmix or lose nitrogen when it is really melted.", "check_against_measurements": "None of these values has been checked against measurements.", "atoms_in_the_cell": {"La": 8, "N": 12, "O": 39, "Si": 10, "Ta": 10}, "shows_crystalline_order": false, "formation_energy_ev_per_atom": -2.698, "r2scan_gap_ev": 2.915, "hse06_gap_ev": 3.789, "relaxation": {"converged": true, "steps": 12, "energy_change_ev": -0.371, "largest_force_left_ev_per_angstrom": 0.036}, "structure_from_the_learned_potential": {"cubic_cell_side_angstrom": 10.419, "positions_angstrom": {"La": [[6.35, 0.553, 5.966], [5.748, 5.712, 6.977], [6.055, 9.132, 9.342], [9.874, 0.946, 1.187], [9.041, 3.447, 4.513], [1.56, 7.787, 0.042], [2.052, 5.797, 6.59], [2.281, 3.811, 2.937]], "N": [[3.459, 2.709, 9.807], [2.034, 10.218, 9.779], [3.195, 5.716, 9.289], [4.082, 8.031, 0.361], [7.532, 7.184, 2.504], [1.597, 4.42, 0.66], [10.148, 0.921, 8.925], [10.016, 6.362, 9.949], [10.329, 6.474, 2.011], [3.454, 10.022, 2.251], [9.247, 3.496, 9.788], [5.097, 0.878, 0.146]], "O": [[4.725, 7.461, 2.921], [1.464, 3.855, 8.365], [2.564, 9.184, 7.144], [10.064, 3.562, 2.415], [5.98, 9.516, 1.78], [10.313, 9.993, 6.214], [9.87, 8.96, 1.036], [1.629, 1.507, 7.143], [1.485, 6.17, 4.218], [5.271, 9.184, 7.151], [0.216, 8.399, 8.406], [8.053, 8.038, 9.635], [7.93, 5.327, 0.599], [6.566, 0.899, 8.298], [7.664, 0.989, 1.13], [6.404, 6.276, 4.707], [4.105, 9.65, 4.962], [7.292, 9.269, 4.72], [3.959, 7.158, 6.203], [1.814, 1.759, 1.693], [6.596, 2.738, 4.941], [1.55, 3.562, 5.245], [9.207, 2.837, 6.752], [7.03, 4.204, 2.909], [3.8, 4.147, 6.534], [5.597, 6.801, 8.983], [6.402, 3.603, 9.315], [5.659, 1.737, 2.713], [9.758, 0.65, 3.754], [4.433, 1.727, 7.209], [9.934, 8.265, 4.201], [9.234, 5.921, 4.438], [1.614, 9.779, 4.206], [4.611, 4.147, 3.47], [5.164, 5.627, 0.973], [3.199, 1.554, 4.437], [10.289, 5.993, 7.039], [7.947, 7.427, 6.649], [7.88, 5.401, 8.322]], "Si": [[6.143, 0.721, 1.505], [3.076, 10.384, 3.878], [0.035, 9.889, 4.607], [2.518, 4.184, 9.661], [3.91, 8.766, 6.37], [4.478, 6.47, 10.135], [4.514, 8.704, 1.871], [5.913, 3.158, 3.513], [7.806, 4.439, 9.64], [0.073, 6.693, 3.686]], "Ta": [[0.97, 10.152, 7.946], [9.237, 6.958, 8.205], [7.889, 7.543, 4.695], [5.226, 2.11, 9.005], [10.176, 4.751, 0.84], [3.016, 0.905, 0.5], [6.039, 6.004, 2.691], [2.893, 2.511, 6.144], [10.238, 2.687, 8.273], [8.804, 7.389, 0.959]]}}, "structure_relaxed_by_dft": {"cubic_cell_side_angstrom": 10.419, "positions_angstrom": {"La": [[6.324, 0.494, 5.976], [5.717, 5.696, 7.01], [6.053, 9.139, 9.345], [9.923, 0.969, 1.137], [8.974, 3.414, 4.49], [1.593, 7.847, 0.073], [2.025, 5.725, 6.477], [2.265, 3.772, 2.908]], "N": [[3.454, 2.691, 9.824], [2.025, 10.26, 9.789], [3.211, 5.693, 9.36], [4.104, 8.022, 0.364], [7.581, 7.202, 2.513], [1.51, 4.335, 0.593], [10.118, 0.967, 8.89], [10.014, 6.391, 9.97], [10.327, 6.479, 2.014], [3.481, 9.999, 2.251], [9.266, 3.536, 9.77], [5.107, 0.842, 0.088]], "O": [[4.803, 7.458, 2.907], [1.479, 3.888, 8.334], [2.516, 9.217, 7.122], [10.083, 3.586, 2.464], [6.028, 9.516, 1.721], [10.331, 10.033, 6.192], [9.892, 9.011, 1.101], [1.613, 1.568, 7.145], [1.49, 6.217, 4.185], [5.224, 9.174, 7.164], [0.159, 8.5, 8.45], [8.048, 8.04, 9.7], [7.91, 5.287, 0.62], [6.61, 0.91, 8.274], [7.683, 1.025, 1.035], [6.426, 6.267, 4.717], [4.051, 9.547, 4.951], [7.289, 9.251, 4.677], [3.924, 7.122, 6.265], [1.838, 1.731, 1.706], [6.555, 2.656, 4.933], [1.594, 3.545, 5.226], [9.243, 2.889, 6.737], [6.994, 4.178, 2.956], [3.829, 4.107, 6.568], [5.605, 6.803, 8.991], [6.389, 3.632, 9.291], [5.699, 1.718, 2.656], [9.675, 0.676, 3.759], [4.413, 1.694, 7.252], [9.907, 8.278, 4.213], [9.238, 5.918, 4.468], [1.553, 9.844, 4.126], [4.528, 4.001, 3.499], [5.214, 5.638, 0.988], [3.249, 1.488, 4.469], [10.318, 6.066, 7.11], [7.945, 7.473, 6.681], [7.894, 5.43, 8.327]], "Si": [[6.184, 0.721, 1.447], [3.067, 10.328, 3.875], [10.41, 9.919, 4.579], [2.52, 4.162, 9.634], [3.869, 8.733, 6.395], [4.502, 6.459, 10.152], [4.56, 8.699, 1.871], [5.875, 3.114, 3.516], [7.803, 4.459, 9.635], [0.05, 6.696, 3.692]], "Ta": [[0.912, 10.192, 7.944], [9.262, 6.984, 8.27], [7.89, 7.534, 4.777], [5.262, 2.105, 8.992], [10.135, 4.726, 0.866], [3.04, 0.934, 0.498], [6.129, 6.023, 2.65], [2.917, 2.473, 6.136], [10.26, 2.735, 8.251], [8.846, 7.464, 0.977]]}}, "run_times": ["a learned potential's quench at 7 K/ps in LAMMPS, 4 melts to a run, 4 runs (400 to 403 atoms): 2,966 to 3,044 s each on 4 vCPUs (AMD EPYC).", "a learned potential's quench of 6 small cells in LAMMPS (79 atoms): 172 s on 4 vCPUs (AMD EPYC).", "r²SCAN relaxation, 6 runs (76 to 82 atoms): 51 to 113 s each on 16 vCPUs (AMD EPYC, Intel Xeon).", "r²SCAN single point, 6 runs (76 to 82 atoms): 10 to 17 s each on 16 vCPUs (Intel Xeon).", "HSE06 single point, 6 runs (76 to 82 atoms): 22 to 38 s each on 16 vCPUs (Intel Xeon)."]}